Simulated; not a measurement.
{"material": "amorphous Ge₃₀Si₆Se₆₄", "family": "chalcogenide glasses", "design": {"Ge": 30, "As": 0, "Sb": 0, "Si": 6, "Ga": 0, "chalcogens": {"Se": 100}}, "nominal_atomic_percent": {"Ge": 30, "Si": 6, "Se": 64.0}, "method": "One small cell of this glass, which a learned potential quenched from the melt. r²SCAN-D3 in the DFT code relaxed the atoms without spin, in a cell whose volume the potential had set, and HSE06 was run on the result. A gap lies between a cell's highest filled and lowest empty levels at Γ. The gap without tail states leaves about four orbitals per hundred atoms out of each band. The formation energy is from the elements' crystals, with no correction. The quench is many orders of magnitude faster than any real melt's, and the glass has no hydrogen or pores, so a deposited film may be denser or lighter. This composition may crystallise or unmix when it is really melted. In tests r²SCAN-D3 lowered the potential's resting cells by 20 to 75 meV/atom, so the potential's structures are approximate.", "check_against_measurements": "None of these values has been checked against measurements.", "atoms_in_the_cell": {"Ge": 24, "Se": 51, "Si": 5}, "shows_crystalline_order": false, "formation_energy_ev_per_atom": -0.232, "r2scan_gap_ev": 0.664, "r2scan_gap_without_tail_states_ev": 1.713, "hse06_gap_ev": 1.113, "hse06_gap_without_tail_states_ev": 2.29, "relaxation": {"converged": true, "steps": 15, "energy_change_ev": -1.562, "largest_force_left_ev_per_angstrom": 0.06}, "structure_from_the_learned_potential": {"cubic_cell_side_angstrom": 13.513, "positions_angstrom": {"Ge": [[11.393, 5.34, 4.225], [1.646, 2.745, 8.181], [2.901, 1.549, 5.547], [8.24, 9.362, 1.289], [1.22, 5.25, 0.4], [9.926, 12.349, 9.454], [1.293, 10.615, 13.411], [12.124, 4.558, 9.236], [5.541, 9.087, 8.969], [12.699, 5.3, 11.504], [3.478, 3.011, 11.32], [2.238, 9.657, 9.953], [5.453, 2.141, 2.975], [8.973, 2.483, 4.378], [5.276, 8.053, 2.777], [11.665, 11.613, 5.16], [5.122, 5.074, 0.394], [2.989, 13.118, 2.512], [6.318, 9.471, 11.559], [13.503, 7.322, 1.466], [9.079, 4.041, 9.4], [10.519, 4.853, 0.44], [6.611, 8.981, 5.485], [0.068, 11.706, 10.106]], "Se": [[11.18, 6.658, 2.183], [3.487, 12.879, 4.863], [12.026, 7.013, 5.851], [2.457, 10.856, 1.988], [12.8, 3.678, 13.341], [6.724, 3.711, 1.741], [1.153, 0.998, 1.905], [9.117, 4.804, 4.801], [2.252, 11.883, 9.135], [8.344, 0.056, 8.177], [7.937, 10.99, 5.375], [8.466, 11.824, 1.328], [3.932, 2.516, 7.475], [1.345, 6.224, 11.689], [3.877, 6.225, 2.25], [10.893, 2.508, 9.472], [0.722, 1.302, 6.525], [13.002, 13.37, 3.332], [5.019, 0.297, 1.499], [13.044, 3.639, 3.797], [1.414, 2.147, 10.474], [10.247, 5.895, 8.536], [3.073, 9.554, 12.17], [4.421, 9.314, 4.634], [12.88, 9.256, 0.198], [5.754, 9.39, 0.835], [0.33, 12.547, 12.352], [3.15, 3.331, 0.167], [8.821, 9.331, 12.241], [9.96, 12.978, 11.751], [7.96, 4.341, 11.484], [6.846, 1.524, 4.858], [7.166, 3.46, 8.137], [12.108, 12.885, 8.645], [5.444, 11.268, 7.941], [9.993, 1.952, 2.289], [4.381, 4.948, 10.28], [3.398, 3.105, 3.808], [3.366, 8.086, 8.642], [9.141, 10.192, 8.86], [10.651, 1.473, 5.747], [6.374, 11.901, 11.634], [0.161, 10.412, 5.933], [6.894, 7.756, 7.494], [5.358, 1.596, 11.004], [7.354, 7.448, 3.804], [11.246, 9.885, 3.446], [13.387, 9.342, 9.965], [0.546, 4.83, 7.83], [10.927, 6.635, 12.267], [1.107, 7.913, 3.472]], "Si": [[11.743, 1.732, 3.759], [7.702, 11.466, 7.609], [8.385, 11.575, 12.61], [12.836, 8.78, 4.615], [6.214, 3.575, 10.224]]}}, "structure_relaxed_by_dft": {"cubic_cell_side_angstrom": 13.513, "positions_angstrom": {"Ge": [[11.348, 5.3, 4.104], [1.487, 2.672, 8.047], [2.984, 1.596, 5.476], [8.334, 10.068, 2.068], [1.008, 5.373, 0.002], [10.019, 12.197, 9.575], [1.406, 10.529, 0.034], [11.942, 4.531, 8.992], [5.807, 8.768, 9.286], [12.53, 5.459, 11.169], [3.208, 3.164, 11.207], [2.355, 9.654, 10.077], [5.382, 2.271, 2.748], [8.955, 2.438, 3.995], [5.226, 8.177, 2.858], [12.443, 11.521, 5.425], [5.039, 5.352, 0.153], [3.038, 13.1, 2.539], [6.297, 9.351, 12.596], [0.011, 7.184, 1.544], [8.907, 4.169, 9.382], [10.374, 5.038, 0.103], [6.682, 8.462, 5.588], [0.21, 11.707, 10.309]], "Se": [[11.182, 6.609, 2.033], [3.773, 12.971, 4.826], [11.725, 6.983, 5.732], [2.169, 10.9, 2.282], [12.636, 3.838, 13.055], [6.533, 3.781, 1.397], [1.347, 1.112, 1.868], [9.179, 4.664, 4.802], [2.413, 11.98, 9.504], [8.672, 13.173, 7.888], [8.313, 10.225, 5.536], [8.587, 12.48, 1.484], [3.766, 2.752, 7.409], [1.221, 6.326, 11.362], [3.75, 6.592, 1.87], [10.702, 2.612, 9.674], [0.799, 1.124, 6.371], [12.943, 0.017, 2.697], [4.789, 0.488, 1.244], [13.093, 3.705, 3.69], [1.214, 2.127, 10.381], [10.11, 5.879, 8.286], [3.17, 9.452, 12.362], [4.454, 9.067, 4.925], [13.021, 9.069, 0.229], [5.763, 10.111, 1.56], [0.166, 12.35, 12.628], [2.893, 3.759, 0.086], [8.925, 9.482, 13.072], [9.96, 13.03, 11.782], [7.648, 4.859, 11.284], [6.904, 1.374, 4.402], [7.087, 3.196, 8.235], [12.238, 12.867, 8.886], [5.704, 10.904, 8.001], [10.069, 2.319, 1.891], [4.099, 4.979, 9.993], [3.531, 3.292, 3.849], [3.41, 8.206, 8.654], [9.301, 9.968, 9.23], [10.571, 1.147, 5.19], [6.42, 11.714, 11.877], [0.404, 9.803, 6.329], [6.829, 7.23, 7.567], [5.169, 1.845, 11.257], [7.168, 7.091, 3.662], [11.682, 10.108, 3.57], [13.501, 9.369, 10.091], [0.276, 4.668, 7.523], [10.799, 6.82, 11.919], [1.148, 7.539, 3.559]], "Si": [[11.753, 1.843, 3.379], [7.914, 11.011, 7.661], [8.43, 11.73, 12.887], [12.958, 8.619, 4.679], [6.008, 3.693, 10.182]]}}, "run_times": ["a learned potential's quench at 0.5 K/ps in LAMMPS, 4 melts to a run, 4 runs (400 atoms): 7,572 to 7,704 s each on 4 vCPUs (Intel Xeon).", "a learned potential's quench of 6 small cells in LAMMPS (80 atoms): 243 s on 4 vCPUs (AMD EPYC).", "r²SCAN-D3 relaxation, 6 runs (79 to 81 atoms): 87 to 284 s each on 16 vCPUs (AMD EPYC, Intel Xeon).", "r²SCAN-D3 single point, 6 runs (79 to 81 atoms): 9 to 32 s each on 16 vCPUs (AMD EPYC, Intel Xeon).", "HSE06 single point, 6 runs (79 to 81 atoms): 27 to 104 s each on 16 vCPUs (AMD EPYC, Intel Xeon)."]}